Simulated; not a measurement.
{"material": "I4/mmm Ca₄Bi₂O(001) on Pm-3m K₃AuO(100)", "family": "junctions of semiconductors and insulators", "design": {"substrate": "K3AuO", "film": "Ca4Bi2O", "fit": 1}, "method": "One abrupt interface between two stoichiometric slabs in vacuum, at 0 K, with the film strained to the substrate. Indices are on the axes of each space group's standard setting. Each crystal was relaxed beforehand in r²SCAN+rVV10 in VASP. The learned potential PET-MAD ranked its faces and endings, and with D3 chose the arrangement, and but for magnetic metals and some other magnets set the film's thinning and inner displacements and each slab's far face, which DFT holds as they are. r²SCAN+rVV10 in our DFT code (PAW, 480 eV, dipole correction) relaxed up to 6 Å on each side of the interface, and the same atoms of each slab alone, for up to three pairs of endings. The values are those of the pair with the highest work of separation less the cost of its two cuts, which is the potential's less what the bare slabs gain in DFT. A further search with PET-MAD and D3 then tried K₃AuO(100) with further neutral cuts. Its best pair of endings was relaxed in the same way, with its next if that was within 0.5 J/m², unless the potential put them over 1.5 J/m² behind the first search's best. They're ranked against single points of the first search's leading pair on that build, whose relaxed bare film they use where they share it. In that ranking the cuts' costs are from the bare slabs' DFT energies. Any lead of under 0.4 J/m² then counts as a tie, as does one against a further pair that rests on the cost of a slab whose two faces are unlike. Band edges are those of the unstrained bulk crystals in HSE06, plus any spin–orbit shift, lined up by the atoms' potentials in each slab's middle, and followed to the interface along any field there. The spin–orbit shifts of Ca₄Bi₂O are HSE06's own, on that build. They're how far the whole zone's edges move, against the mean potential, when the coupling is turned on. The spin–orbit shifts of K₃AuO are from r²SCAN in VASP.", "check_against_measurements": {"summary": "The valence offsets were compared with published measurements on 103 pairs, whatever face was measured, and the conduction offsets on 40, many of them derived from measured gaps. They were 0.91 and 0.93 eV off (root mean square). Half of the valence offsets were within 0.38 eV, but 19 missed by over 1 eV, and the worst by 3.9 eV. Sorted afterwards, those with a face that is said to be made neutral by a partly filled plane, or with a warning of a field, did no better than predicting no change, and those with a gap of over 6 eV were about 1.2 eV off. The work and the dipole are unchecked. About a fifth of the library was added after this comparison: most of its magnets, ordered alloys and semimetals, every crystal of over 24 atoms, and those with Pr, Nd or a noble gas.", "properties": {"valence offset": {"bar": "missed, with a mean error in a change of 0.92 eV, against a bar of 0.35 and 1.76 for predicting no change", "least_change_taken_as_resolved": "0.95 eV"}, "conduction offset": {"bar": "missed, with a mean error in a change of 0.70 eV, against a bar of 0.35 and 1.42 for predicting no change", "least_change_taken_as_resolved": "0.95 eV"}}}, "known_limit": "Our DFT code often warns that a k-mesh, which is shifted off Γ, lacks the crystal's symmetry. For 107 bulk crystals with that warning, the HSE06 gaps were within 0.1 eV of VASP's. Its effect on the slabs is untested.", "warnings": ["Nothing tests how far the two crystals would react in time, or whether this interface could be grown. Other faces, endings or oxygen contents can give very different values."], "caution": "Some of these results are doubtful; see the notes after them.", "substrate": {"formula": "K3AuO", "space_group": "Pm-3m", "lattice_lengths_A": [5.185, 5.185, 5.185], "face": "(100)", "cells_in_the_ending": 2, "outer_planes_before_relaxing": "K₄O₂, K₂Au₂ at 2.6 Å", "on_the_relaxed_bare_face": "each element's outermost atom lies at a depth of 0.0 Å for K, 0.1 Å for O and 2.6 Å for Au", "hse06_gap_eV": 1.41, "r2scan_rvv10_gap_without_spin_orbit_coupling_eV": 0.65, "spin_orbit_coupling_included": true, "bare_ionisation_energy_eV": 3.29, "bare_electron_affinity_eV": 1.88}, "film": {"formula": "Ca4Bi2O", "space_group": "I4/mmm", "lattice_lengths_A": [4.722, 4.722, 16.466], "face": "(001)", "cells_in_the_ending": 1, "outer_planes_before_relaxing": "Ca, Bi at 0.4 Å, Ca₂O at 2.7 Å", "on_the_relaxed_bare_face": "each element's outermost atom lies at a depth of 0.0 Å for Ca, 0.2 Å for Bi and 2.5 Å for O", "note": "The lattice lengths are the unstrained crystal's, and the bare levels the strained film's.", "hse06_gap_eV": 0.85, "r2scan_rvv10_gap_without_spin_orbit_coupling_eV": 1.16, "spin_orbit_coupling_included": true, "bare_ionisation_energy_eV": 3.34, "bare_electron_affinity_eV": 2.49}, "fit": "5 cells of Ca₄Bi₂O(001) on 4 of K₃AuO(100), with [120] along [001], in 107.6 Å² and 205 atoms; the film is strained by −1.8% and −1.8% in the plane and +1.1% along its normal", "values": {"valence_offset_eV": null, "conduction_offset_eV": null, "work_of_separation_J_per_m2": 0.97, "shortest_distance_across_A": 2.16, "interface_dipole_eV": null, "alignment": null}, "standard_errors": {"valence_offset_eV": null, "conduction_offset_eV": null, "interface_dipole_eV": null}, "definitions": {"valence_offset_eV": "The film's valence edge less the substrate's.", "conduction_offset_eV": "The film's conduction edge less the substrate's.", "work_of_separation_J_per_m2": "The energy to part the interface into two relaxed slabs, with the film still strained.", "shortest_distance_across_A": "The shortest distance between an atom of the substrate and one of the film.", "interface_dipole_eV": "How far joining raises the film's levels against the substrate's, from where a common vacuum level puts them.", "standard_errors": "Rough allowances for tied endings, a field in a slab, charge in r²SCAN's bands or a semimetal's gap on the k-mesh. They aren't statistical, and leave out the method's own error."}, "search": ["the learned potential PET-MAD, with D3's dispersion, relaxed 32 placings in its first search and 32 more in its further one, and has a work of separation of 1.21 J/m² for the reported placing", "K₃AuO ends, before relaxing and in 2 cells of its face, in K₄O₂, K₂Au₂ at 2.6 Å", "Ca₄Bi₂O ends, before relaxing and in one cell of its face, in Ca, Bi at 0.4 Å, Ca₂O at 2.7 Å"], "other_endings": null, "bonding": "shortest distance across 2.16 Å (Ca–O, the film's atom first); contacts within 1.17 times their covalent radii and 0.7 Å of both atoms' shortest: Ca–O 3.7 per nm² at 2.16 Å, Bi–K 4.6 per nm² at 3.41–3.90 Å", "structure": {"cell_A": [[0.0, 10.371, 0.0], [-10.371, 0.0, 0.0], [0.0, 0.0, 61.44]], "symbols": "K Au K Au K K O K K O K Au K Au K K O K K O K Au K Au K K O K K O K Au K Au K K O K K O K Au K Au K K O K K O K Au K Au K K O K K O K Au K Au K K O K K O K Au K Au K K O K K O K Au K Au K K O K K O K Au K Au K K O K K O Ca Bi Ca Ca O Bi Ca Ca Bi Ca Ca O Bi Ca Ca Bi Ca Ca O Bi Ca Ca Bi Ca Ca O Bi Ca Ca Bi Ca Ca O Bi Ca Ca Bi Ca Ca O Bi Ca Ca Bi Ca Ca O Bi Ca Ca Bi Ca Ca O Bi Ca Ca Bi Ca Ca O Bi Ca Ca Bi Ca Ca O Bi Ca Ca Bi Ca Ca O Bi Ca Ca Bi Ca Ca O Bi Ca Ca Bi Ca Ca O Bi Ca Ca Bi Ca Ca O Bi Ca Ca Bi Ca Ca O Bi Ca", "substrate_atoms": 100, "positions_from_the_learned_potential_A": [[-2.59, 2.59, 6.74], [-0.01, 0.0, 6.99], [-7.77, 2.6, 6.73], [-5.2, 0.0, 6.99], [-0.0, 2.59, 9.32], [-2.59, 10.37, 9.33], [-2.59, 2.59, 9.24], [-5.18, 2.59, 9.33], [-7.77, 0.0, 9.33], [-7.78, 2.59, 9.24], [-2.59, 2.59, 11.88], [0.0, 0.0, 11.88], [-7.78, 2.59, 11.88], [-5.19, 0.0, 11.88], [0.0, 2.59, 14.48], [-2.59, 0.0, 14.48], [-2.59, 2.59, 14.48], [-5.19, 2.59, 14.48], [-7.78, 0.0, 14.48], [-7.78, 2.59, 14.48], [-2.59, 2.59, 17.07], [0.0, 0.0, 17.07], [-7.78, 2.59, 17.07], [-5.19, 0.0, 17.07], [0.0, 2.59, 19.66], [-2.59, 0.0, 19.66], [-2.59, 2.59, 19.66], [-5.19, 2.59, 19.66], [-7.78, 0.0, 19.66], [-7.78, 2.59, 19.66], [-2.59, 2.59, 22.25], [0.0, 0.0, 22.25], [-7.78, 2.59, 22.25], [-5.19, 0.0, 22.25], [0.0, 2.59, 24.85], [-2.59, 0.0, 24.85], [-2.59, 2.59, 24.85], [-5.19, 2.59, 24.85], [-7.78, 0.0, 24.85], [-7.78, 2.59, 24.85], [-2.35, 2.79, 27.37], [-0.01, 10.36, 27.56], [-7.58, 2.36, 27.37], [-5.19, 10.36, 27.44], [-10.07, 2.61, 29.87], [-2.6, 0.28, 29.87], [-2.18, 3.2, 30.18], [-4.7, 2.74, 29.74], [-7.77, 10.08, 29.87], [-7.17, 2.18, 30.19], [-2.59, 7.78, 6.74], [-0.01, 5.19, 6.99], [-7.77, 7.79, 6.73], [-5.2, 5.19, 6.99], [-0.0, 7.78, 9.32], [-2.59, 5.18, 9.33], [-2.59, 7.78, 9.24], [-5.18, 7.77, 9.33], [-7.77, 5.19, 9.33], [-7.78, 7.78, 9.24], [-2.59, 7.78, 11.88], [0.0, 5.19, 11.88], [-7.78, 7.78, 11.88], [-5.19, 5.19, 11.88], [0.0, 7.78, 14.48], [-2.59, 5.19, 14.48], [-2.59, 7.78, 14.48], [-5.19, 7.78, 14.48], [-7.78, 5.19, 14.48], [-7.78, 7.78, 14.48], [-2.59, 7.78, 17.07], [0.0, 5.19, 17.07], [-7.78, 7.78, 17.07], [-5.19, 5.19, 17.07], [0.0, 7.78, 19.66], [-2.59, 5.19, 19.66], [-2.59, 7.78, 19.66], [-5.19, 7.78, 19.66], [-7.78, 5.19, 19.66], [-7.78, 7.78, 19.66], [-2.59, 7.78, 22.25], [0.0, 5.19, 22.25], [-7.78, 7.78, 22.25], [-5.19, 5.19, 22.25], [0.0, 7.78, 24.85], [-2.59, 5.19, 24.85], [-2.59, 7.78, 24.85], [-5.19, 7.78, 24.85], [-7.78, 5.19, 24.85], [-7.78, 7.78, 24.85], [-2.78, 8.01, 27.37], [-0.01, 5.19, 27.44], [-8.0, 7.59, 27.37], [-5.19, 5.18, 27.37], [-0.29, 7.73, 29.87], [-2.79, 5.66, 29.75], [-3.2, 8.19, 30.19], [-5.66, 7.62, 29.76], [-7.62, 4.71, 29.74], [-8.19, 7.17, 30.19], [-2.07, 4.15, 54.71], [-9.33, 3.11, 54.55], [-1.04, 2.07, 52.14], [-10.37, 5.19, 52.14], [-2.07, 4.15, 52.21], [-9.33, 3.11, 49.8], [-2.07, 4.15, 49.4], [-9.33, 3.11, 46.56], [-2.07, 4.15, 46.16], [-10.37, 5.19, 43.81], [-1.03, 2.08, 43.82], [-9.33, 3.11, 43.82], [-2.07, 4.15, 41.47], [-9.33, 3.11, 41.07], [-2.07, 4.15, 38.23], [-9.33, 3.11, 37.83], [-1.08, 2.12, 35.57], [-10.37, 5.18, 35.52], [-2.1, 4.15, 35.8], [-9.42, 3.18, 33.19], [-6.64, 2.11, 32.25], [-8.29, 6.22, 54.71], [-5.18, 5.19, 54.55], [-7.26, 4.15, 52.14], [-6.22, 7.26, 52.14], [-8.29, 6.22, 52.21], [-5.18, 5.19, 49.8], [-8.3, 6.22, 49.4], [-5.18, 5.19, 46.56], [-8.29, 6.22, 46.16], [-6.22, 7.26, 43.81], [-7.26, 4.15, 43.82], [-5.18, 5.19, 43.82], [-8.29, 6.22, 41.47], [-5.18, 5.19, 41.07], [-8.29, 6.22, 38.23], [-5.18, 5.19, 37.83], [-7.25, 4.18, 35.48], [-6.19, 7.26, 35.47], [-8.27, 6.22, 35.8], [-5.18, 5.18, 32.87], [-2.1, 3.73, 32.24], [-10.37, 10.37, 54.71], [-7.26, 9.33, 54.55], [-9.33, 8.3, 52.14], [-8.3, 1.04, 52.14], [-10.37, 0.0, 52.21], [-7.26, 9.34, 49.8], [-10.37, 0.0, 49.4], [-7.26, 9.33, 46.56], [-10.37, 0.0, 46.16], [-8.29, 1.04, 43.81], [-9.33, 8.3, 43.82], [-7.26, 9.34, 43.82], [-10.37, 0.0, 41.47], [-7.26, 9.34, 41.07], [-10.37, 0.0, 38.23], [-7.26, 9.34, 37.83], [-9.28, 8.25, 35.57], [-8.24, 1.09, 35.57], [-10.37, 10.37, 35.48], [-7.19, 9.42, 33.19], [-3.73, 8.27, 32.25], [-6.22, 2.07, 54.71], [-3.11, 1.04, 54.55], [-5.18, 0.0, 52.14], [-4.15, 3.11, 52.14], [-6.22, 2.07, 52.21], [-3.11, 1.04, 49.8], [-6.22, 2.08, 49.4], [-3.11, 1.04, 46.56], [-6.22, 2.08, 46.16], [-4.14, 3.11, 43.81], [-5.18, 0.0, 43.82], [-3.11, 1.04, 43.82], [-6.22, 2.08, 41.47], [-3.11, 1.04, 41.07], [-6.22, 2.07, 38.23], [-3.11, 1.04, 37.83], [-5.18, 0.0, 35.52], [-4.18, 3.12, 35.47], [-6.22, 2.1, 35.8], [-3.17, 0.95, 33.19], [-10.37, 10.37, 33.18], [-4.15, 8.3, 54.71], [-1.03, 7.26, 54.55], [-3.11, 6.22, 52.14], [-2.07, 9.34, 52.14], [-4.15, 8.3, 52.21], [-1.03, 7.26, 49.8], [-4.15, 8.3, 49.4], [-1.03, 7.26, 46.56], [-4.14, 8.3, 46.16], [-2.07, 9.34, 43.81], [-3.11, 6.22, 43.82], [-1.03, 7.26, 43.82], [-4.15, 8.3, 41.47], [-1.04, 7.26, 41.07], [-4.15, 8.3, 38.23], [-1.03, 7.26, 37.83], [-3.11, 6.19, 35.48], [-2.12, 9.29, 35.57], [-4.15, 8.27, 35.8], [-0.94, 7.19, 33.19], [-8.26, 6.64, 32.25]], "relaxed_positions_A": [[-2.59, 2.59, 6.74], [-0.01, 0.0, 6.99], [-7.77, 2.6, 6.73], [-5.2, 0.0, 6.99], [-0.0, 2.59, 9.32], [-2.59, 10.37, 9.33], [-2.59, 2.59, 9.24], [-5.18, 2.59, 9.33], [-7.77, 0.0, 9.33], [-7.78, 2.59, 9.24], [-2.59, 2.59, 11.88], [0.0, 0.0, 11.88], [-7.78, 2.59, 11.88], [-5.19, 0.0, 11.88], [0.0, 2.59, 14.48], [-2.59, 0.0, 14.48], [-2.59, 2.59, 14.48], [-5.19, 2.59, 14.48], [-7.78, 0.0, 14.48], [-7.78, 2.59, 14.48], [-2.59, 2.59, 17.07], [0.0, 0.0, 17.07], [-7.78, 2.59, 17.07], [-5.19, 0.0, 17.07], [0.0, 2.59, 19.66], [-2.59, 0.0, 19.66], [-2.59, 2.59, 19.66], [-5.19, 2.59, 19.66], [-7.78, 0.0, 19.66], [-7.78, 2.59, 19.66], [-2.59, 2.59, 22.25], [0.0, 0.0, 22.25], [-7.78, 2.59, 22.25], [-5.19, 0.0, 22.25], [0.0, 2.59, 24.85], [-2.59, 0.0, 24.85], [-2.59, 2.59, 24.85], [-5.19, 2.59, 24.85], [-7.78, 0.0, 24.85], [-7.78, 2.59, 24.85], [-2.34, 2.8, 27.4], [-0.0, 10.37, 27.5], [-7.57, 2.35, 27.4], [-5.19, 10.37, 27.38], [-10.05, 2.6, 29.88], [-2.59, 0.32, 29.88], [-2.15, 3.22, 30.12], [-4.68, 2.76, 29.78], [-7.78, 10.05, 29.88], [-7.15, 2.16, 30.12], [-2.59, 7.78, 6.74], [-0.01, 5.19, 6.99], [-7.77, 7.79, 6.73], [-5.2, 5.19, 6.99], [-0.0, 7.78, 9.32], [-2.59, 5.18, 9.33], [-2.59, 7.78, 9.24], [-5.18, 7.77, 9.33], [-7.77, 5.19, 9.33], [-7.78, 7.78, 9.24], [-2.59, 7.78, 11.88], [0.0, 5.19, 11.88], [-7.78, 7.78, 11.88], [-5.19, 5.19, 11.88], [0.0, 7.78, 14.48], [-2.59, 5.19, 14.48], [-2.59, 7.78, 14.48], [-5.19, 7.78, 14.48], [-7.78, 5.19, 14.48], [-7.78, 7.78, 14.48], [-2.59, 7.78, 17.07], [0.0, 5.19, 17.07], [-7.78, 7.78, 17.07], [-5.19, 5.19, 17.07], [0.0, 7.78, 19.66], [-2.59, 5.19, 19.66], [-2.59, 7.78, 19.66], [-5.19, 7.78, 19.66], [-7.78, 5.19, 19.66], [-7.78, 7.78, 19.66], [-2.59, 7.78, 22.25], [0.0, 5.19, 22.25], [-7.78, 7.78, 22.25], [-5.19, 5.19, 22.25], [0.0, 7.78, 24.85], [-2.59, 5.19, 24.85], [-2.59, 7.78, 24.85], [-5.19, 7.78, 24.85], [-7.78, 5.19, 24.85], [-7.78, 7.78, 24.85], [-2.79, 8.02, 27.4], [0.0, 5.19, 27.38], [-8.02, 7.58, 27.4], [-5.19, 5.18, 27.32], [-0.32, 7.75, 29.88], [-2.8, 5.68, 29.78], [-3.22, 8.21, 30.12], [-5.68, 7.6, 29.78], [-7.59, 4.69, 29.78], [-8.21, 7.15, 30.12], [-2.07, 4.15, 54.7], [-9.33, 3.11, 54.54], [-1.04, 2.07, 52.13], [-10.37, 5.19, 52.13], [-2.07, 4.15, 52.2], [-9.33, 3.11, 49.79], [-2.07, 4.15, 49.39], [-9.33, 3.11, 46.55], [-2.07, 4.15, 46.15], [-10.37, 5.19, 43.81], [-1.03, 2.08, 43.81], [-9.33, 3.11, 43.81], [-2.07, 4.15, 41.46], [-9.33, 3.11, 41.07], [-2.07, 4.15, 38.22], [-9.33, 3.11, 37.83], [-1.09, 2.12, 35.56], [-10.37, 5.19, 35.52], [-2.1, 4.15, 35.8], [-9.42, 3.18, 33.18], [-6.66, 2.1, 32.22], [-8.3, 6.22, 54.7], [-5.18, 5.19, 54.54], [-7.26, 4.15, 52.13], [-6.22, 7.26, 52.13], [-8.3, 6.22, 52.2], [-5.18, 5.19, 49.79], [-8.3, 6.22, 49.39], [-5.18, 5.19, 46.55], [-8.29, 6.22, 46.15], [-6.22, 7.26, 43.81], [-7.26, 4.15, 43.81], [-5.18, 5.19, 43.81], [-8.29, 6.22, 41.46], [-5.18, 5.19, 41.07], [-8.29, 6.22, 38.22], [-5.18, 5.19, 37.83], [-7.25, 4.18, 35.46], [-6.18, 7.26, 35.46], [-8.26, 6.22, 35.8], [-5.18, 5.19, 32.83], [-2.09, 3.71, 32.22], [-10.37, 10.37, 54.7], [-7.26, 9.33, 54.54], [-9.33, 8.3, 52.13], [-8.3, 1.04, 52.13], [-10.37, 0.0, 52.2], [-7.26, 9.34, 49.79], [-10.37, 0.0, 49.39], [-7.26, 9.33, 46.55], [-10.37, 0.0, 46.15], [-8.29, 1.04, 43.81], [-9.33, 8.3, 43.81], [-7.26, 9.34, 43.81], [-10.37, 0.0, 41.46], [-7.26, 9.34, 41.07], [-10.37, 0.0, 38.22], [-7.26, 9.34, 37.83], [-9.28, 8.25, 35.57], [-8.24, 1.09, 35.56], [-10.37, 10.37, 35.47], [-7.18, 9.43, 33.18], [-3.71, 8.28, 32.22], [-6.22, 2.07, 54.7], [-3.11, 1.04, 54.54], [-5.19, 0.0, 52.13], [-4.15, 3.11, 52.13], [-6.22, 2.07, 52.2], [-3.11, 1.04, 49.79], [-6.22, 2.08, 49.39], [-3.11, 1.04, 46.55], [-6.22, 2.08, 46.15], [-4.15, 3.11, 43.81], [-5.18, 0.0, 43.81], [-3.11, 1.04, 43.81], [-6.22, 2.08, 41.46], [-3.11, 1.04, 41.07], [-6.22, 2.07, 38.22], [-3.11, 1.04, 37.83], [-5.18, 0.0, 35.52], [-4.18, 3.12, 35.46], [-6.22, 2.11, 35.8], [-3.18, 0.95, 33.18], [-10.37, 10.37, 33.2], [-4.15, 8.3, 54.7], [-1.03, 7.26, 54.54], [-3.11, 6.22, 52.13], [-2.07, 9.33, 52.13], [-4.15, 8.3, 52.2], [-1.03, 7.26, 49.79], [-4.15, 8.3, 49.39], [-1.03, 7.26, 46.55], [-4.14, 8.3, 46.15], [-2.07, 9.34, 43.81], [-3.11, 6.22, 43.81], [-1.03, 7.26, 43.81], [-4.15, 8.3, 41.46], [-1.04, 7.26, 41.07], [-4.15, 8.3, 38.22], [-1.03, 7.26, 37.83], [-3.11, 6.19, 35.46], [-2.12, 9.28, 35.57], [-4.15, 8.27, 35.8], [-0.94, 7.19, 33.18], [-8.27, 6.66, 32.22]], "largest_force_eV_per_A": 0.02}, "notes_on_the_results": {"warnings": ["The slab of Ca₄Bi₂O carries a field. The values are less sure for that.", "The crystals have begun to react or mix, and the values include that. These atoms have lost at least half of their shortest bonds to their own crystal, and are bonded to the other: 4 Ca of Ca₄Bi₂O (from O to O).", "The comparison with measurements was made on an earlier build than this pair's runs, and wasn't repeated on theirs.", "The comparison with measurements had no search of the whole zone, and took every spin–orbit shift from r²SCAN, so it doesn't test how the edges of Ca₄Bi₂O are found here."], "why_null": "Values of valence_offset_eV, conduction_offset_eV, interface_dipole_eV, alignment and other_endings that aren't known to be sound are left out."}, "run_times": ["structure search with the learned potential PET-MAD and D3 (205 atoms): 299 s on 16 vCPUs (AMD EPYC).", "r²SCAN+rVV10 potentials and edges of a bulk crystal in our DFT code, 2 runs (5 to 7 atoms): 5 to 9 s each on 16 vCPUs (AMD EPYC, Intel Xeon).", "HSE06 band edges of a bulk crystal in our DFT code, 2 runs (5 to 7 atoms): 5 to 7 s each on 16 vCPUs (AMD EPYC).", "r²SCAN+rVV10 relaxation of a slab in our DFT code, 3 runs (100 to 205 atoms): 149 to 1,343 s each on 16 vCPUs (Intel Xeon).", "r²SCAN+rVV10 single point of a slab in our DFT code, 3 runs (100 to 205 atoms): 45 to 603 s each on 16 vCPUs (AMD EPYC, Intel Xeon).", "structure search with the learned potential PET-MAD and D3 (205 atoms): 196 s on 16 vCPUs (Intel Xeon).", "r²SCAN+rVV10 single point of a slab in our DFT code, 2 runs (205 atoms): 761 to 1,023 s each on 16 vCPUs (Intel Xeon).", "r²SCAN+rVV10 single point of a slab in our DFT code, 3 runs (100 to 105 atoms): 69 to 220 s each on 8 vCPUs (AMD EPYC, Intel Xeon).", "potentials and band edges of a bulk crystal in our DFT code, in r²SCAN+rVV10, 2 runs (5 to 7 atoms): 4 to 11 s each on 16 vCPUs (AMD EPYC, Intel Xeon).", "r²SCAN+rVV10 relaxation of a slab in our DFT code (205 atoms): 1,333 s on 32 vCPUs (Intel Xeon).", "r²SCAN+rVV10 relaxation of a slab in our DFT code (100 atoms): 255 s on 16 vCPUs (Intel Xeon).", "energies of bare slabs, with their faces cut and relaxed, in the learned potential PET-MAD with D3 (100 atoms): 40 s on 4 vCPUs (AMD EPYC).", "HSE06 band edges of K₃AuO, at listed points and over the zone, in our DFT code (5 atoms): 10 s on 16 vCPUs (AMD EPYC).", "HSE06 band edges of Ca₄Bi₂O, at listed points and over the zone, in our DFT code (7 atoms): 16 s on 16 vCPUs (Intel Xeon).", "HSE06 band edges of Ca₄Bi₂O over the zone, without and with spin–orbit coupling, each started from r²SCAN, in our DFT code (7 atoms): 54 s on 16 vCPUs (Intel Xeon)."]}